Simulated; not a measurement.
{"formula": "La2Ni3Al5", "space_group": "Cmc2_1", "property": "orbital make-up of the electronic states", "method": {"name": "r²SCAN, with Löwdin's projections of the states", "program": "our DFT code", "known_error": "In our tests on 61 crystals, our DFT code and VASP agreed within 0.05 eV on a centre and 1 point on a share nine times in ten, but another choice of orbitals often changes a share by 10 to 60% of itself, and typically moves a centre by 0.1 eV, or by 0.3 for an early metal's d and 0.7 for a metal's p."}, "notes": ["Our DFT code projects the states on free atoms' orbitals, made orthogonal by Löwdin's method, and our own script averages over energy, so counts and shares are approximate.", "A shell's centre is the mean energy of the middle 80% of its filled states, over all its element's atoms, and its marks are the means around their 10% and 90% points. Its count includes its share of the bonds, so a formally empty shell has one too.", "Energies are from the Fermi level, and states are counted down to −12 eV, or −17 for La 5d and Al 3p. A shell may have gaps between its marks, so its centre is a mean and needn't be a level. Weight in a distant band can pull a mark far out, and the centre too.", "Densities of states are of both spins, and are converged to about 5%, except beside narrow peaks and in dips. Those at the Fermi level are averaged over about 0.1 eV, so beside a steep edge they take in its tail.", "The rest of the states lies in shells that aren't named, such as most elements' outer s, or in no orbital, as between the atoms. Most metals' empty p shells aren't projected on, so their neighbours' counts and shares take in part of that weight.", "The d shell of La is wide enough to take in part of the neighbours' states, so its weight in the filled states and at the Fermi level can be too high.", "The f shell of La is empty in the free atom, so its count is mixed in from other states, and its weight in the filled states and at the Fermi level depends much on the projection."], "structure": {"cell": {"a": 4.219, "b": 24.956, "c": 6.784}, "sites": [["La", "4a", 0, 0.0275, 0], ["La", "4a", 0, 0.3253, 0.0826], ["Ni", "4a", 0, 0.1093, 0.7638], ["Ni", "4a", 0, 0.2704, 0.5942], ["Ni", "4a", 0, 0.4475, 0.7943], ["Al", "4a", 0, 0.0978, 0.3895], ["Al", "4a", 0, 0.2071, 0.902], ["Al", "4a", 0, 0.2128, 0.2863], ["Al", "4a", 0, 0.367, 0.5643], ["Al", "4a", 0, 0.4448, 0.1587]], "relaxed_in": "r²SCAN", "starting_structure": "a guess, made by putting other elements into a known structure and scaling its cell"}, "values": {"filled_shells": {"La 5d": {"electrons_per_atom": 2.6, "centre_eV": -2.52, "lower_mark_eV": -5.7, "upper_mark_eV": -0.4}, "La 4f": {"electrons_per_atom": 0.2, "centre_eV": -1.58, "lower_mark_eV": -3.6, "upper_mark_eV": -0.2}, "Ni 3d": {"electrons_per_atom": 8.9, "centre_eV": -1.96, "lower_mark_eV": -2.9, "upper_mark_eV": -1.1}, "Al 3p": {"electrons_per_atom": 2.1, "centre_eV": -2.91, "lower_mark_eV": -8.0, "upper_mark_eV": -0.5}}, "states_at_the_fermi_level_per_eV_per_atom": 0.65, "mean_states_per_eV_per_atom_in_ranges_from_the_fermi_level": {"−1.5 to 0 eV": 0.72, "−0.3 to 0 eV": 0.59, "0 to 0.3 eV": 0.49, "0 to 1.5 eV": 0.37}, "shares_at_the_fermi_level_percent": {"Al 3p": 39, "La 5d": 23, "Ni 3d": 22, "La 4f": 3, "the rest": 13}, "states_at_the_fermi_level_per_eV_per_atom_of_its_element": {"La 5d": 0.77, "La 4f": 0.11, "Ni 3d": 0.47, "Al 3p": 0.51}}, "ground_state": {"method": "r²SCAN", "program": "our DFT code", "energy_above_hull_meV_per_atom": 158, "magnetic_order": "none"}, "notes_on_the_results": {"notes": ["Within 1.5 eV of the Fermi level the density of states, per eV and atom and averaged over about 0.1 eV, is highest (1.18) at the lower end of that range. Within 1.5 eV of the Fermi level it is lowest (0.29) at +1.25 eV."]}, "run_times": {"this_property": ["Our DFT code, r²SCAN single point with density of states (20 atoms, 486 k-points, 2,560-point k-mesh for the density of states): 6.7 min on 16 vCPUs (Intel Xeon)."]}}